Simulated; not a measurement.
{"formula": "Sc5Ge3S", "space_group": "P6_3/mcm", "property": "orbital make-up of the electronic states", "method": {"name": "r²SCAN, with Löwdin's projections of the states", "program": "our DFT code", "known_error": "In our tests on 61 crystals, our DFT code and VASP agreed within 0.05 eV on a centre and 1 point on a share nine times in ten, but another choice of orbitals often changes a share by 10 to 60% of itself, and typically moves a centre by 0.1 eV, or by 0.3 for an early metal's d and 0.7 for a metal's p."}, "notes": ["Our DFT code projects the states on free atoms' orbitals, made orthogonal by Löwdin's method, and our own script averages over energy, so counts and shares are approximate."], "structure": {"cell": {"a": 8.064, "c": 6.116}, "sites": [["Sc", "4d", "1/3", "2/3", 0], ["Sc", "6g", 0.2513, 0, 0.25], ["Ge", "6g", 0.6005, 0, 0.25], ["S", "2b", 0, 0, 0]], "relaxed_in": "r²SCAN", "starting_structure": "a guess, made by putting other elements into another crystal's structure, and relaxing or resizing it with learned potentials"}, "values": {"filled_shells": null, "shares_at_the_fermi_level_percent": null}, "ground_state": {"method": "r²SCAN", "program": "our DFT code", "energy_above_hull_meV_per_atom": 0, "magnetic_order": "none"}, "notes_on_the_results": {"notes": ["A run for this analysis departs from the ground state's: a moment differs by 0.22 μB. So one of the two isn't converged, or they are in different states. For that reason its figures, which follow, don't count as the crystal's values. Filled states per atom, of the shells that this analysis covers, with their centre, and in brackets their mean energies around the 10% and the 90% mark: Sc 3d, 1.8 electrons at −2.30 eV (−6.96 to −0.41); Ge 4s, 1.5 electrons at −8.68 eV (−9.55 to −6.43); Ge 4p, 3.4 electrons at −2.42 eV (−4.32 to −1.08); S 3p, 4.7 electrons at −5.15 eV (−6.58 to −2.75). Energies are from the Fermi level, and states are counted down to −17 eV. A shell may have gaps between its marks, and a little weight in a distant band can pull either one far out. The d shell of Sc is wide enough to take in part of its neighbours' states, so its count can be too high.", "A run for this analysis departs from the ground state's: a moment differs by 0.22 μB. So one of the two isn't converged, or they are in different states. For that reason its figures, which follow, don't count as the crystal's values. States at the Fermi level, per eV and per atom of each element: Sc 3d 0.948, Ge 4s 0.006, Ge 4p 0.061 and S 3p 0.044. So the states there are 88% Sc 3d, 3% Ge 4p, 1% S 3p and 7% in other orbitals. The d shell of Sc is wide enough to take in part of its neighbours' states, so its share can be too high. All the states, of both spins, per eV and atom: 0.597 at the Fermi level. Below it they average 0.375 over 0.3 eV and 0.432 over 1.5 eV, and above it 0.695 and 0.677. Within 1.5 eV of the Fermi level, and averaged over about 0.1 eV, that density is highest (0.87) at +1.05 eV. It is lowest (0.12) at −0.40 eV."]}, "run_times": {"this_property": ["Our DFT code, r²SCAN single point with density of states, 2 runs (18 atoms, 1,100-point k-mesh for the density of states, spin-polarised): 87 s (150 k-points) and 1.8 min (576 k-points) on 16 vCPUs (AMD EPYC)."]}}